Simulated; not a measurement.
{"title": "Ordered monolayers of R–C≡CH (R = 1H,1H,2H,2H-perfluorodecyl) on bare NiAl(110)", "method": "Plane-wave PAW DFT in VASP 6.6.1, at 0 K with no vibrations. rev-vdW-DF2 relaxed the structures, and r²SCAN+rVV10, optB88-vdW and BEEF-vdW are single points on those. The three vdW-DFs use VASP's recommended PAW datasets at 500 eV, and r²SCAN+rVV10 harder ones at 600 eV. The single points have real-space projectors, a dipole correction and on a metal a finer mesh of k-points than the relaxations. Smearing is Gaussian, of 0.15 eV on a metal and otherwise 0.03, and energies are extrapolated to none. At each density, rigid molecules with extended chains were packed from random starts, the learned potential PET-MAD-S with D3 relaxed and varied the best of those, and DFT relaxed the lowest few. The free molecule is the lowest of up to four conformers, with its chain extended.", "known_errors": "This kind of calculation missed our marks against measured monolayers, each of which was compared at its measured density, or else at the one with the lowest energy per molecule. For 33 layers the change of work function was off by 0.5 to 0.6 eV (69 to 87%, by the functional), mostly too negative, which is about as poor as guessing one value. Only 8 of those were measured from a clean face, and there rev-vdW-DF2 was off by 0.4 eV (56%). The tilts of 22 were off by 23° (109%), mostly too large. The thicknesses of 13 were off by 18%, and the densities of 18 by 19%, both mostly too small. The energies are unchecked. A second, harder search of 55 random layers found a packing over 0.1 eV lower for 3 of them, by up to 0.3 eV (16%). It moved their changes of work function, which depend strongly on the packing, by about 0.14 eV (12%) on average, and by up to 1.6 eV. Finer k-points moved 16 layers' energies by at most 0.02 eV (0.3% on average). The layer is a perfect crystal with at most three molecules in its cell, on a flat face. So small a cell can space the heads unevenly, which overstates a layer's crowding. A real layer has disordered chains, domains and pinholes, and may rebuild the face, as thiolates do on Cu, Ag and Au by binding adatoms. The search started from the stated form of the head, with acidic protons free to move, so another form may be lower. No barrier to forming the layer, or to its falling apart, was calculated. The energies leave out the entropy that a gas loses on binding, and any solvent, so they don't by themselves say which density forms. ", "face": {"name": "bare NiAl(110)", "made": "The slab was cut from the bulk crystal, with 4 atomic layers. The lowest 2 are held at the bulk's places. It keeps the lattice constants of r²SCAN+rVV10, and was relaxed again in each layer's own cell."}, "molecule": {"formula": "C₁₂H₅F₁₇", "smiles": "C#CCCC(F)(F)C(F)(F)C(F)(F)C(F)(F)C(F)(F)C(F)(F)C(F)(F)C(F)(F)F", "R": "1H,1H,2H,2H-perfluorodecyl"}, "equation": "R–C≡CH → RCC* + ½ H₂", "notation": "* marks what is on the face, and a negative energy is downhill from the clean face and the gas. A tilt is from the face's normal, and the thickness runs from the clean face's highest atom to each molecule's highest, both other than H, and is averaged over the cell's molecules. The change of work function is that of the vacuum level over the face, against that under the slab.", "layers": [{"molecules_per_nm²": 3.46, "area_per_molecule_Å²": 28.9, "molecules_in_the_cell": 2, "k_points": "5×6", "energy_of_the_equation_per_molecule_eV": {"rev-vdW-DF2": -1.81, "r²SCAN+rVV10": -2.25, "optB88-vdW": -2.22, "BEEF-vdW": -1.49}, "energy_per_area_in_rev-vdW-DF2_eV_per_nm²": -6.3, "change_of_work_function_eV": {"rev-vdW-DF2": 0.15, "r²SCAN+rVV10": 0.05, "optB88-vdW": 0.19, "BEEF-vdW": 0.24}, "work_function_of_the_clean_slab_eV": {"rev-vdW-DF2": 4.89, "r²SCAN+rVV10": 4.86, "optB88-vdW": 4.88, "BEEF-vdW": 4.89}, "tilt_of_each_tail_degrees": [36, 36], "thickness_Å": 13.0, "gauche_bonds_within_the_cell's_tails": 1, "each_molecule's_bonds_to_the_face_Å": ["C–Ni 1.85, C–Ni 2.06, C–Ni 2.14, C–Al 2.20, C–Al 2.31, C–Al 2.34", "C–Al 1.90, C–Ni 1.97, C–Ni 1.98, C–Al 2.08, C–Ni 2.20, C–Ni 2.39"], "packings_relaxed_with_the_potential": 80, "DFT's_other_packings_above_it_eV_per_molecule": [0.0, 0.01]}, {"molecules_per_nm²": 2.89, "area_per_molecule_Å²": 34.6, "molecules_in_the_cell": 1, "k_points": "6×8", "energy_of_the_equation_per_molecule_eV": {"rev-vdW-DF2": -1.84, "r²SCAN+rVV10": -2.28, "optB88-vdW": -2.22, "BEEF-vdW": -1.52}, "energy_per_area_in_rev-vdW-DF2_eV_per_nm²": -5.3, "change_of_work_function_eV": {"rev-vdW-DF2": 0.08, "r²SCAN+rVV10": -0.01, "optB88-vdW": 0.12, "BEEF-vdW": 0.15}, "work_function_of_the_clean_slab_eV": {"rev-vdW-DF2": 4.92, "r²SCAN+rVV10": 4.88, "optB88-vdW": 4.9, "BEEF-vdW": 4.91}, "tilt_of_each_tail_degrees": [47], "thickness_Å": 11.5, "gauche_bonds_within_the_cell's_tails": 0, "each_molecule's_bonds_to_the_face_Å": ["C–Al 1.91, C–Ni 2.03, C–Ni 2.05, C–Ni 2.13, C–Al 2.17, C–Ni 2.23"], "packings_relaxed_with_the_potential": 66, "DFT's_other_packings_above_it_eV_per_molecule": [0.07, 0.1]}, {"molecules_per_nm²": 2.47, "area_per_molecule_Å²": 40.4, "molecules_in_the_cell": 2, "k_points": "5×5", "energy_of_the_equation_per_molecule_eV": {"rev-vdW-DF2": -1.8, "r²SCAN+rVV10": -2.11, "optB88-vdW": -2.08, "BEEF-vdW": -1.53}, "energy_per_area_in_rev-vdW-DF2_eV_per_nm²": -4.4, "change_of_work_function_eV": {"rev-vdW-DF2": -0.43, "r²SCAN+rVV10": -0.54, "optB88-vdW": -0.42, "BEEF-vdW": -0.36}, "work_function_of_the_clean_slab_eV": {"rev-vdW-DF2": 4.89, "r²SCAN+rVV10": 4.85, "optB88-vdW": 4.87, "BEEF-vdW": 4.88}, "tilt_of_each_tail_degrees": [51, 52], "thickness_Å": 11.3, "gauche_bonds_within_the_cell's_tails": 0, "each_molecule's_bonds_to_the_face_Å": ["C–Ni 1.85, C–Ni 2.01, C–Ni 2.13, C–Al 2.22", "C–Ni 1.85, C–Ni 2.03, C–Ni 2.16, C–Al 2.20"], "packings_relaxed_with_the_potential": 80, "DFT's_other_packings_above_it_eV_per_molecule": [0.01, 0.01]}], "between_the_densities": {"molecules_per_nm²_with_the_lowest_energy_per_molecule": {"rev-vdW-DF2": 2.89, "r²SCAN+rVV10": 2.89, "optB88-vdW": 3.46, "BEEF-vdW": 2.47}, "one_density_is_within_0.05_eV_of_the_lowest_in_every_method": true, "energy_of_each_added_molecule_eV": {"from 2.47 to 2.89 per nm²": {"rev-vdW-DF2": -2.1, "r²SCAN+rVV10": -3.3, "optB88-vdW": -3.1, "BEEF-vdW": -1.5}, "from 2.89 to 3.46 per nm²": {"rev-vdW-DF2": -1.7, "r²SCAN+rVV10": -2.1, "optB88-vdW": -2.3, "BEEF-vdW": -1.3}}, "note": "An added molecule's energy is a small difference between two layers, which magnifies their errors several times."}, "structure_of_one_layer": {"molecules_per_nm²": 3.46, "cell_Å": [[2.857, 8.082, 0.0], [-5.715, 4.041, 0.0], [0.0, 0.0, 42.0]], "atoms_Å": ["Ni 0.00 6.06 1.00 held", "Al 1.43 4.04 1.00 held", "Ni 0.00 4.04 3.02 held", "Al 1.43 6.06 3.02 held", "Ni -0.01 6.09 5.10", "Al 1.44 8.08 5.05", "Ni -0.13 8.12 7.02", "Al -1.45 1.88 7.14", "Ni -2.86 2.02 1.00 held", "Al 1.43 8.08 1.00 held", "Ni 0.00 8.08 3.02 held", "Al -1.43 2.02 3.02 held", "Ni -2.83 2.01 5.08", "Al -1.42 4.05 5.09", "Ni -2.94 4.08 7.12", "Al -1.47 6.15 7.16", "Ni -2.86 6.06 1.00 held", "Al -1.43 4.04 1.00 held", "Ni -2.86 4.04 3.02 held", "Al -1.43 6.06 3.02 held", "Ni -2.83 6.07 5.04", "Al -1.44 8.11 5.01", "Ni -2.88 8.13 6.95", "Al -1.46 10.11 7.10", "Ni -2.86 10.10 1.00 held", "Al -1.43 8.08 1.00 held", "Ni -2.86 8.08 3.02 held", "Al -1.43 10.10 3.02 held", "Ni -2.87 10.14 5.03", "Al -4.26 4.05 5.06", "Ni 0.17 0.07 7.11", "Al -4.25 6.13 7.14", "Ni 0.00 2.02 1.00 held", "Al -4.29 4.04 1.00 held", "Ni 0.00 0.00 3.02 held", "Al -4.29 6.06 3.02 held", "Ni -0.02 2.00 5.12", "Al 1.41 4.04 5.02", "Ni 0.13 4.11 7.07", "Al 1.46 6.08 7.14", "C 1.23 7.95 8.26", "C 2.26 7.43 8.88", "C 2.81 7.03 10.21", "C 3.71 8.11 10.83", "C 3.00 9.36 11.35", "F 3.71 10.48 10.96", "F 1.73 9.49 10.82", "C 2.86 9.40 12.91", "F 4.11 9.21 13.44", "F 2.07 8.34 13.27", "C 2.26 10.72 13.53", "F 3.07 11.76 13.16", "F 1.02 10.91 13.00", "C 2.14 10.72 15.10", "F 1.29 9.72 15.47", "F 3.37 10.47 15.64", "C 1.62 12.08 15.71", "F 0.39 12.34 15.19", "F 2.48 13.07 15.34", "C 1.51 12.10 17.28", "F 0.69 11.08 17.68", "F 2.75 11.91 17.82", "C 0.93 13.44 17.86", "F 1.70 14.49 17.43", "F -0.34 13.62 17.41", "C 0.87 13.53 19.42", "F 0.13 12.53 19.94", "F 2.11 13.48 19.96", "F 0.31 14.71 19.75", "H 3.43 6.13 10.09", "H 1.98 6.77 10.89", "H 4.29 7.66 11.66", "H 4.44 8.45 10.07", "C -1.39 3.48 8.18", "C -1.25 4.73 8.66", "C -1.03 5.07 10.12", "C -1.42 6.50 10.52", "C -1.24 6.67 12.01", "F -1.90 5.66 12.68", "F 0.10 6.57 12.35", "C -1.76 8.03 12.58", "F -3.01 8.27 12.06", "F -0.93 9.02 12.13", "C -1.86 8.09 14.15", "F -2.74 7.13 14.55", "F -0.62 7.81 14.65", "C -2.36 9.45 14.74", "F -1.49 10.44 14.37", "F -3.59 9.73 14.22", "C -2.47 9.45 16.32", "F -1.23 9.21 16.83", "F -3.30 8.43 16.69", "C -3.02 10.77 16.94", "F -2.23 11.81 16.54", "F -4.29 10.98 16.48", "C -3.06 10.77 18.51", "F -3.81 9.72 18.94", "F -1.79 10.64 19.00", "C -3.67 12.06 19.15", "F -2.96 13.16 18.79", "F -4.96 12.23 18.80", "F -3.61 11.94 20.50", "H 0.04 4.90 10.34", "H -1.59 4.35 10.74", "H -0.80 7.26 10.00", "H -2.47 6.70 10.26"]}, "run_times": ["rev-vdW-DF2 relaxation of a molecule in VASP, with the learned potential PET-MAD-S choosing the steps (34 atoms): 715 s on 32 vCPUs (AMD EPYC).", "single points of a molecule in VASP, in rev-vdW-DF2, optB88-vdW, BEEF-vdW (34 atoms): 3,075 s on 32 vCPUs (AMD EPYC).", "single points of a molecule in VASP, in r²SCAN+rVV10 (34 atoms): 609 s on 32 vCPUs (AMD EPYC).", "single points of a molecule in VASP, in rev-vdW-DF2, optB88-vdW (34 atoms): 1,267 s on 32 vCPUs (AMD EPYC).", "rev-vdW-DF2 relaxation of a molecule in VASP, with the learned potential PET-MAD-S choosing the steps (2 atoms): 160 s on 8 vCPUs (AMD EPYC).", "single points of a molecule in VASP, in rev-vdW-DF2, optB88-vdW, BEEF-vdW (2 atoms): 206 s on 8 vCPUs (AMD EPYC).", "single points of a molecule in VASP, in r²SCAN+rVV10 (2 atoms): 183 s on 8 vCPUs (AMD EPYC).", "search over packings with the learned potential PET-MAD-S and D3, 2 runs (106 to 122 atoms): 468 to 676 s each on 32 vCPUs (AMD EPYC, Intel Xeon).", "rev-vdW-DF2 relaxation in VASP, with the learned potential PET-MAD-S choosing the steps, 12 runs (56 to 122 atoms): 914 to 18,932 s each on 32 vCPUs (AMD EPYC, Intel Xeon).", "rev-vdW-DF2 relaxation in VASP, with the learned potential PET-MAD-S choosing the steps, 5 runs (24 to 40 atoms): 884 to 2,251 s each on 16 vCPUs (AMD EPYC, Intel Xeon).", "single points in VASP, in rev-vdW-DF2, optB88-vdW, BEEF-vdW, 5 runs (56 to 122 atoms): 3,259 to 7,991 s each on 32 vCPUs (AMD EPYC, Intel Xeon).", "single points in VASP, in rev-vdW-DF2, optB88-vdW, BEEF-vdW, 3 runs (24 to 40 atoms): 2,245 to 3,992 s each on 16 vCPUs (AMD EPYC).", "single points in VASP, in r²SCAN+rVV10, 5 runs (24 to 106 atoms): 3,858 to 13,320 s each on 32 vCPUs (AMD EPYC, Intel Xeon).", "single points in VASP, in rev-vdW-DF2, with spin, 3 runs (57 to 122 atoms): 984 to 3,301 s each on 32 vCPUs (AMD EPYC).", "search over packings with the learned potential PET-MAD-S and D3 (57 atoms): 420 s on 16 vCPUs (AMD EPYC).", "single points in VASP, with no result as it passed its time limit: 39,604 s on 32 vCPUs (AMD EPYC).", "single points in VASP, in r²SCAN+rVV10 (122 atoms): 12,630 s on 60 vCPUs (AMD EPYC)."]}